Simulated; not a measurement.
{"formula": "KEu2Br6", "space_group": "P-31m", "property": "band gap", "method": {"name": "HSE06, without phonons or spin–orbit coupling", "program": "dft", "known_error": "In our tests HSE06 and r²SCAN disagreed on which magnets are half-metals, as on Co₂MnSi and Co₂FeSi, and we have no test of one spin's gap against measurement."}, "notes": ["HSE06 exaggerates a metal's splitting of the spins, and can make a half-metal of one that really has no such gap, or no moments.", "The calculation keeps the crystal's symmetry, so it could miss a gap that needs orbitals or charges to order, or atoms to pair.", "The remaining notes are on the crystal's structure and ground state.", "r²SCAN can make the volume of a compound of divalent Eu 5% too small."], "caution": "Some of these results are doubtful; see the notes after them.", "values": {"band_gap_eV": 0.0, "gap_of_one_spin_eV": 6.09}, "structure": {"cell": {"a": 7.574, "c": 6.713}, "sites": [["K", "1a", 0, 0, 0], ["Eu", "2d", "1/3", "2/3", 0.5], ["Br", "6k", 0.3633, 0, 0.2564]], "relaxed_in": "r²SCAN+rVV10", "starting_structure": "a guess, made by putting other elements into another crystal's structure, and relaxing or resizing it with learned potentials"}, "ground_state": {"method": "r²SCAN+rVV10", "program": "dft", "energy_above_hull_meV_per_atom": 0, "band_gap_eV": 0.0, "magnetic_order": "ferromagnetic", "kind_of_order_is_decided_in_this_method": false}, "notes_on_the_results": {"notes": ["The bands touch, cross or nearly do, so any gap is under 0.05 eV.", "The band edges aren't followed once the gap has closed, so how far the bands overlap or have crossed is unknown.", "It is a half-metal in HSE06: the minority spin has a gap of 6.09 eV, with the Fermi level about 1.9 eV above the gap's lower edge.", "HSE06's state is the lower of two that were found with the d or f orbitals filled differently, by 65 meV per atom.", "In r²SCAN+rVV10 it is a half-metal too.", "The remaining notes are on the crystal's structure and ground state.", "The magnetic order is undecided, since the lowest states are too close to rank with confidence.", "The magnetic order is in doubt, since the runs that ranked the orders may have filled the orbitals differently.", "r²SCAN puts europium's filled 4f states too high, which often closes a gap, and then makes its magnetic order unreliable. In that functional the crystal's electrons nearly fill whole bands, so the real one may well be a semiconductor.", "r²SCAN+rVV10 can choose the wrong magnetic order in a metal."]}, "run_times": {"this_property": ["HSE06 single point with band energies (9 atoms, 4×4×4 k-mesh, bands at 11 k-points, spin-polarised): 18 min on 16 vCPUs (Intel Xeon).", "HSE06 single point with band energies (9 atoms, 4×4×4 k-mesh, bands at 11 k-points, spin-polarised): 4.3 min on 32 vCPUs (Intel Xeon).", "PBEsol+U single point, 3 runs (9 atoms, 12 k-points, spin-polarised): 12 to 90 s each on 4 vCPUs (Intel Xeon), summing to 2.1 min.", "PBEsol+U search for the lowest filling of the orbitals (9 atoms, 12 k-points, spin-polarised, light settings): 3.1 min on 4 vCPUs (Intel Xeon).", "PBEsol+U single point (9 atoms, 12 k-points, spin-polarised): 6 s on 4 vCPUs (Intel Xeon).", "Together these used 7.5 vCPU-hours."]}}